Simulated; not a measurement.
{"material": "R-3m GeSb₂Te₄(0001) on Fm-3m BaTe(100)", "family": "junctions of semiconductors and insulators", "design": {"substrate": "BaTe", "film": "GeSb2Te4", "fit": 1}, "method": "One abrupt interface between two stoichiometric slabs in vacuum, at 0 K, with the film strained to the substrate. Indices are on the axes of each space group's standard setting. Each crystal was relaxed beforehand in r²SCAN+rVV10 in VASP. The learned potential PET-MAD ranked its faces and endings, and with D3 chose the arrangement, and but for magnetic metals and some other magnets set the film's thinning and inner displacements and each slab's far face, which DFT holds as they are. r²SCAN+rVV10 in our DFT code (PAW, 480 eV, dipole correction) relaxed up to 6 Å on each side of the interface, and the same atoms of each slab alone, for up to three pairs of endings. The values are those of the pair with the highest work of separation less the cost of its two cuts, which is the potential's less what the bare slabs gain in DFT. Band edges are those of the unstrained bulk crystals in HSE06, plus any spin–orbit shift, lined up by the atoms' potentials in each slab's middle, and followed to the interface along any field there. The spin–orbit shifts of GeSb₂Te₄ are HSE06's own, on that build. They're how far the whole zone's edges move, against the mean potential, when the coupling is turned on. The spin–orbit shifts of BaTe are from r²SCAN in VASP.", "check_against_measurements": {"summary": "The valence offsets were compared with published measurements on 103 pairs, whatever face was measured, and the conduction offsets on 40, many of them derived from measured gaps. They were 0.91 and 0.93 eV off (root mean square). Half of the valence offsets were within 0.38 eV, but 19 missed by over 1 eV, and the worst by 3.9 eV. Sorted afterwards, those with a face that is said to be made neutral by a partly filled plane, or with a warning of a field, did no better than predicting no change, and those with a gap of over 6 eV were about 1.2 eV off. The work and the dipole are unchecked. About a fifth of the library was added after this comparison: most of its magnets, ordered alloys and semimetals, every crystal of over 24 atoms, and those with Pr, Nd or a noble gas.", "properties": {"valence offset": {"bar": "missed, with a mean error in a change of 0.92 eV, against a bar of 0.35 and 1.76 for predicting no change", "least_change_taken_as_resolved": "0.95 eV"}, "conduction offset": {"bar": "missed, with a mean error in a change of 0.70 eV, against a bar of 0.35 and 1.42 for predicting no change", "least_change_taken_as_resolved": "0.95 eV"}}}, "known_limit": "Our DFT code often warns that a k-mesh, which is shifted off Γ, lacks the crystal's symmetry. For 107 bulk crystals with that warning, the HSE06 gaps were within 0.1 eV of VASP's. Its effect on the slabs is untested.", "warnings": ["GeSb₂Te₄ is a small ordered cell, which stands for a crystal whose mixed atoms are usually disordered. Its gap and band edges may differ from a random one's by a few tenths of an eV.", "Nothing tests how far the two crystals would react in time, or whether this interface could be grown. Other faces, endings or oxygen contents can give very different values."], "caution": "Some of these results are doubtful; see the notes after them.", "substrate": {"formula": "BaTe", "space_group": "Fm-3m", "lattice_lengths_A": [7.02, 7.02, 7.02], "face": "(100)", "cells_in_the_ending": 1, "outer_planes_before_relaxing": "BaTe, BaTe at 3.5 Å", "on_the_relaxed_bare_face": "each element's outermost atom lies at a depth of 0.0 Å for Te and 0.1 Å for Ba", "hse06_gap_eV": 2.04, "r2scan_rvv10_gap_without_spin_orbit_coupling_eV": 1.92, "spin_orbit_coupling_included": true, "bare_ionisation_energy_eV": 4.57, "bare_electron_affinity_eV": 2.53}, "film": {"formula": "GeSb2Te4", "space_group": "R-3m", "lattice_lengths_A": [4.26, 4.26, 41.25], "face": "(0001)", "cells_in_the_ending": 1, "outer_planes_before_relaxing": "Te, Sb at 1.7 Å", "on_the_relaxed_bare_face": "each element's outermost atom lies at a depth of 0.0 Å for Te, 1.7 Å for Sb and 5.5 Å for Ge", "note": "The lattice lengths are the unstrained crystal's, and the bare levels the strained film's.", "hse06_gap_eV": 0.12, "r2scan_rvv10_gap_without_spin_orbit_coupling_eV": 0.31, "spin_orbit_coupling_included": true, "bare_ionisation_energy_eV": 4.43, "bare_electron_affinity_eV": 4.3}, "fit": "5 cells of GeSb₂Te₄(0001) on 3 of BaTe(100), with [10-10] along [001], in 73.9 Å² and 106 atoms; the film is strained by −1.1% and −4.9% in the plane and +3.2% along its normal", "values": {"valence_offset_eV": 0.55, "conduction_offset_eV": -1.37, "work_of_separation_J_per_m2": 0.36, "shortest_distance_across_A": 3.74, "interface_dipole_eV": 0.4, "alignment": "straddling (type I), with the lower conduction edge in GeSb₂Te₄ and the higher valence edge in GeSb₂Te₄"}, "standard_errors": {}, "definitions": {"valence_offset_eV": "The film's valence edge less the substrate's.", "conduction_offset_eV": "The film's conduction edge less the substrate's.", "work_of_separation_J_per_m2": "The energy to part the interface into two relaxed slabs, with the film still strained.", "shortest_distance_across_A": "The shortest distance between an atom of the substrate and one of the film.", "interface_dipole_eV": "How far joining raises the film's levels against the substrate's, from where a common vacuum level puts them."}, "search": ["the learned potential PET-MAD, with D3's dispersion, relaxed 32 placings, and has a work of separation of 0.40 J/m² for this one", "BaTe ends, before relaxing and in one cell of its face, in BaTe, BaTe at 3.5 Å", "GeSb₂Te₄ ends, before relaxing and in one cell of its face, in Te, Sb at 1.7 Å"], "other_endings": [], "bonding": "shortest distance across 3.74 Å (Te–Te, the film's atom first); contacts within 1.17 times their covalent radii and 0.7 Å of both atoms' shortest: Te–Ba 6.8 per nm² at 3.77–4.00 Å", "structure": {"cell_A": [[4.964, 4.964, 0.0], [-9.928, 4.964, 0.0], [0.0, 0.0, 60.48]], "symbols": "Ba Te Ba Te Ba Te Ba Te Ba Te Ba Te Ba Te Ba Te Ba Te Ba Te Ba Te Ba Te Ba Te Ba Te Ba Te Ba Te Ba Te Ba Te Te Sb Te Ge Te Sb Te Te Sb Te Ge Te Sb Te Te Sb Te Ge Te Sb Te Te Sb Te Ge Te Sb Te Te Sb Te Ge Te Sb Te Te Sb Te Ge Te Sb Te Te Sb Te Ge Te Sb Te Te Sb Te Ge Te Sb Te Te Sb Te Ge Te Sb Te Te Sb Te Ge Te Sb Te", "substrate_atoms": 36, "positions_from_the_learned_potential_A": [[-2.48, 7.45, 7.27], [-4.96, 4.97, 7.19], [-4.96, 4.97, 10.67], [-2.48, 7.45, 10.69], [-2.48, 7.45, 14.19], [-4.96, 4.96, 14.19], [-4.96, 4.96, 17.7], [-2.48, 7.45, 17.7], [-2.49, 7.44, 21.21], [-4.97, 4.96, 21.2], [-4.99, 4.95, 24.74], [-2.49, 7.43, 24.64], [-7.44, 7.45, 7.27], [0.0, 0.0, 7.19], [-9.92, 4.97, 10.67], [2.49, 2.49, 10.69], [2.48, 2.48, 14.19], [0.0, 0.0, 14.19], [0.0, 0.0, 17.7], [2.48, 2.48, 17.7], [-7.45, 7.44, 21.2], [4.96, 4.96, 21.21], [-9.92, 4.97, 24.76], [2.46, 2.47, 24.61], [-2.48, 2.49, 7.27], [0.0, 4.97, 7.19], [0.01, 4.97, 10.67], [-2.48, 2.49, 10.69], [-2.48, 2.48, 14.19], [0.0, 4.96, 14.19], [0.0, 4.96, 17.7], [-2.48, 2.48, 17.7], [-2.49, 2.47, 21.21], [-0.01, 4.96, 21.2], [-0.01, 4.94, 24.74], [-2.5, 2.48, 24.64], [-4.12, 7.77, 53.29], [-6.41, 8.45, 51.54], [-5.73, 6.17, 49.45], [-4.04, 7.86, 47.74], [-6.34, 8.53, 46.0], [-9.65, 5.22, 43.93], [-4.01, 7.89, 42.18], [-6.38, 8.49, 39.11], [-5.71, 6.18, 37.35], [-4.04, 7.85, 35.28], [-6.35, 8.52, 33.55], [-9.62, 5.26, 31.81], [-3.97, 7.93, 29.76], [-6.24, 8.63, 28.01], [2.83, 5.78, 53.29], [0.54, 6.47, 51.54], [1.22, 4.18, 49.45], [2.91, 5.87, 47.74], [0.61, 6.54, 46.0], [-2.7, 3.24, 43.93], [2.94, 5.9, 42.18], [0.57, 6.5, 39.11], [1.24, 4.2, 37.35], [2.91, 5.86, 35.28], [0.6, 6.53, 33.55], [-2.71, 3.26, 31.85], [2.99, 5.93, 29.77], [0.66, 6.59, 28.02], [-8.1, 6.77, 53.29], [-0.46, 2.5, 51.54], [-9.7, 5.18, 49.45], [-8.01, 6.86, 47.74], [-0.39, 2.57, 46.0], [1.27, 4.23, 43.93], [-7.98, 6.89, 42.18], [-0.42, 2.53, 39.11], [-9.68, 5.19, 37.35], [-8.01, 6.86, 35.28], [-0.4, 2.56, 33.55], [1.29, 4.28, 31.82], [-7.96, 6.9, 29.73], [-0.28, 2.63, 27.96], [-5.12, 3.8, 53.29], [-7.41, 4.48, 51.54], [-1.76, 7.16, 49.45], [-5.03, 3.88, 47.74], [-7.34, 4.56, 46.0], [-5.68, 6.22, 43.93], [-5.0, 3.92, 42.18], [-7.37, 4.52, 39.11], [-1.73, 7.18, 37.35], [-5.04, 3.88, 35.28], [-7.35, 4.55, 33.55], [-5.63, 6.23, 31.82], [-4.96, 3.97, 29.8], [-7.28, 4.67, 27.96], [-1.15, 4.79, 53.29], [-3.44, 5.47, 51.54], [-2.75, 3.19, 49.45], [-1.06, 4.88, 47.74], [-3.37, 5.55, 46.0], [-1.7, 7.21, 43.93], [-1.03, 4.91, 42.18], [-3.4, 5.51, 39.11], [-2.73, 3.21, 37.35], [-1.06, 4.87, 35.28], [-3.37, 5.54, 33.55], [-1.69, 7.2, 31.85], [-0.97, 4.93, 29.8], [-3.31, 5.61, 28.02]], "relaxed_positions_A": [[-2.48, 7.45, 7.27], [-4.96, 4.97, 7.19], [-4.96, 4.97, 10.67], [-2.48, 7.45, 10.69], [-2.48, 7.45, 14.19], [-4.96, 4.96, 14.19], [-4.96, 4.96, 17.7], [-2.48, 7.45, 17.7], [-2.49, 7.44, 21.2], [-4.97, 4.96, 21.23], [-4.98, 4.95, 24.7], [-2.49, 7.43, 24.7], [-7.44, 7.45, 7.27], [0.0, 0.0, 7.19], [-9.92, 4.97, 10.67], [2.49, 2.49, 10.69], [2.48, 2.48, 14.19], [0.0, 0.0, 14.19], [0.0, 0.0, 17.7], [2.48, 2.48, 17.7], [-7.45, 7.44, 21.19], [4.96, 4.96, 21.23], [-9.93, 4.96, 24.7], [2.46, 2.46, 24.66], [-2.48, 2.49, 7.27], [0.0, 4.97, 7.19], [0.01, 4.97, 10.67], [-2.48, 2.49, 10.69], [-2.48, 2.48, 14.19], [0.0, 4.96, 14.19], [0.0, 4.96, 17.7], [-2.48, 2.48, 17.7], [-2.49, 2.48, 21.2], [-0.01, 4.96, 21.23], [-0.01, 4.94, 24.7], [-2.49, 2.48, 24.7], [-4.12, 7.77, 53.28], [-6.41, 8.45, 51.53], [-5.72, 6.17, 49.44], [-4.03, 7.86, 47.73], [-6.34, 8.53, 45.99], [-9.65, 5.23, 43.92], [-4.0, 7.89, 42.17], [-6.38, 8.49, 39.1], [-5.7, 6.19, 37.34], [-4.04, 7.85, 35.27], [-6.35, 8.52, 33.54], [-9.62, 5.26, 31.81], [-3.98, 7.92, 29.75], [-6.25, 8.62, 27.99], [2.83, 5.78, 53.28], [0.54, 6.47, 51.53], [1.23, 4.18, 49.44], [2.92, 5.87, 47.73], [0.61, 6.54, 45.99], [-2.7, 3.24, 43.92], [2.95, 5.9, 42.17], [0.57, 6.5, 39.1], [1.25, 4.2, 37.34], [2.91, 5.86, 35.27], [0.6, 6.53, 33.54], [-2.7, 3.26, 31.84], [2.99, 5.93, 29.75], [0.67, 6.61, 28.02], [-8.09, 6.78, 53.28], [-0.46, 2.5, 51.53], [-9.7, 5.18, 49.44], [-8.01, 6.86, 47.73], [-0.38, 2.57, 45.99], [1.28, 4.23, 43.92], [-7.98, 6.9, 42.17], [-0.42, 2.53, 39.1], [-9.68, 5.19, 37.34], [-8.01, 6.86, 35.27], [-0.39, 2.56, 33.54], [1.29, 4.27, 31.82], [-7.96, 6.91, 29.71], [-0.29, 2.64, 27.96], [-5.11, 3.8, 53.28], [-7.41, 4.48, 51.53], [-1.75, 7.16, 49.44], [-5.03, 3.89, 47.73], [-7.33, 4.56, 45.99], [-5.67, 6.22, 43.92], [-5.0, 3.92, 42.17], [-7.37, 4.52, 39.1], [-1.73, 7.18, 37.34], [-5.03, 3.88, 35.27], [-7.34, 4.55, 33.54], [-5.64, 6.24, 31.82], [-4.96, 3.98, 29.8], [-7.27, 4.65, 27.96], [-1.14, 4.79, 53.28], [-3.43, 5.48, 51.53], [-2.75, 3.19, 49.44], [-1.06, 4.88, 47.73], [-3.36, 5.55, 45.99], [-1.7, 7.21, 43.92], [-1.03, 4.91, 42.17], [-3.4, 5.51, 39.1], [-2.73, 3.21, 37.34], [-1.06, 4.87, 35.27], [-3.37, 5.54, 33.54], [-1.69, 7.21, 31.84], [-0.96, 4.94, 29.8], [-3.3, 5.61, 28.02]], "largest_force_eV_per_A": 0.06}, "notes_on_the_results": {"warnings": ["Spin–orbit coupling may close or invert GeSb₂Te₄'s gap, so its edges may be out by a few tenths of an eV.", "The comparison with measurements had no search of the whole zone, and took every spin–orbit shift from r²SCAN, so it doesn't test how the edges of GeSb₂Te₄ are found here."]}, "run_times": ["structure search with the learned potential PET-MAD and D3 (106 atoms): 83 s on 16 vCPUs (AMD EPYC).", "r²SCAN+rVV10 potentials and edges of a bulk crystal in our DFT code, 2 runs (2 to 7 atoms): 9 to 18 s each on 16 vCPUs (AMD EPYC, Intel Xeon).", "HSE06 band edges of a bulk crystal in our DFT code, 2 runs (2 to 7 atoms): 9 to 31 s each on 16 vCPUs (AMD EPYC).", "r²SCAN+rVV10 relaxation of a slab in our DFT code, 3 runs (36 to 106 atoms): 22 to 543 s each on 16 vCPUs (AMD EPYC, Intel Xeon).", "r²SCAN+rVV10 single point of a slab in our DFT code, 3 runs (36 to 106 atoms): 22 to 465 s each on 16 vCPUs (AMD EPYC, Intel Xeon).", "HSE06 band edges of BaTe, at listed points and over the zone, in our DFT code (2 atoms): 11 s on 16 vCPUs (AMD EPYC).", "HSE06 band edges of GeSb₂Te₄, at listed points and over the zone, in our DFT code (7 atoms): 35 s on 16 vCPUs (Intel Xeon).", "HSE06 band edges of GeSb₂Te₄ over the zone, without and with spin–orbit coupling, each started from r²SCAN, in our DFT code (7 atoms): 131 s on 16 vCPUs (Intel Xeon)."]}